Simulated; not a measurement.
{"material": "amorphous Si₃₈Sr₃₁Mg₂₂La₉ oxynitride with 7% N", "family": "silicate, aluminate and oxynitride glasses", "design": {"Al": 0, "Mg": 22, "Sr": 31, "La": 9, "Y": 0, "Sc": 0, "Ta": 0, "Ti": 0, "nitrogen": 7}, "nominal_atomic_percent": {"Si": 15.99, "Sr": 13.04, "Mg": 9.26, "La": 3.79, "O": 53.87, "N": 4.05}, "method": "One small cell of this glass, which a learned potential quenched from the melt. r²SCAN in the DFT code relaxed the atoms without spin, in a cell whose volume the potential had set, and HSE06 was run on the result. A gap lies between a cell's highest filled and lowest empty levels at Γ, so tail and defect states count. The formation energy is from the elements' crystals and O₂ and N₂ molecules, with no correction. The quench is many orders of magnitude faster than any real melt's, and the glass has no hydrogen or pores, so a deposited film may be denser or lighter. This composition may crystallise, unmix or lose nitrogen when it is really melted.", "check_against_measurements": "None of these values has been checked against measurements.", "atoms_in_the_cell": {"La": 3, "Mg": 7, "N": 3, "O": 43, "Si": 13, "Sr": 10}, "shows_crystalline_order": false, "formation_energy_ev_per_atom": -3.008, "r2scan_gap_ev": 3.488, "hse06_gap_ev": 4.348, "relaxation": {"converged": true, "steps": 7, "energy_change_ev": -0.096, "largest_force_left_ev_per_angstrom": 0.043}, "structure_from_the_learned_potential": {"cubic_cell_side_angstrom": 10.442, "positions_angstrom": {"La": [[8.8, 8.967, 3.879], [3.17, 4.521, 4.487], [5.339, 0.063, 0.29]], "Mg": [[0.369, 8.545, 7.504], [1.393, 6.105, 9.361], [4.435, 2.279, 8.273], [7.911, 1.672, 5.854], [5.637, 6.886, 5.331], [4.15, 7.182, 0.929], [5.318, 8.944, 8.201]], "N": [[4.102, 0.225, 8.487], [1.925, 0.928, 1.988], [2.733, 5.78, 7.622]], "O": [[0.405, 10.392, 4.099], [6.008, 2.293, 5.444], [1.202, 4.205, 5.902], [8.034, 3.705, 6.005], [4.709, 1.209, 2.414], [9.207, 10.172, 9.707], [0.574, 7.829, 9.253], [0.741, 4.32, 8.637], [5.579, 4.951, 5.467], [3.246, 3.356, 1.912], [7.497, 8.53, 1.834], [7.986, 4.877, 2.738], [2.829, 2.995, 7.434], [6.007, 3.592, 7.764], [6.337, 7.668, 7.011], [4.623, 2.612, 10.205], [3.631, 6.907, 5.196], [9.832, 0.175, 1.674], [6.815, 10.169, 8.653], [7.404, 1.007, 0.899], [3.982, 5.243, 0.239], [0.429, 5.832, 0.695], [6.29, 8.259, 4.147], [3.005, 2.232, 4.18], [7.779, 0.482, 4.375], [5.749, 3.961, 1.785], [1.498, 5.379, 3.07], [4.738, 8.822, 2.143], [8.262, 6.328, 8.175], [5.111, 8.07, 9.92], [8.816, 1.115, 7.443], [10.221, 2.398, 3.136], [1.286, 7.65, 6.04], [5.821, 6.473, 2.198], [10.429, 7.512, 2.793], [2.313, 7.525, 1.566], [7.301, 5.401, 0.173], [1.446, 10.185, 7.745], [8.536, 7.125, 5.553], [3.462, 8.33, 7.43], [8.783, 8.873, 7.444], [9.512, 2.288, 10.431], [3.174, 10.301, 5.779]], "Si": [[8.931, 0.881, 0.459], [2.725, 7.095, 6.578], [7.972, 7.412, 7.037], [3.044, 9.992, 7.379], [1.065, 6.561, 2.01], [3.221, 1.809, 2.617], [1.867, 4.31, 7.432], [8.35, 10.274, 8.274], [6.834, 5.225, 1.69], [4.416, 3.796, 0.812], [0.414, 0.938, 2.791], [6.12, 8.079, 2.54], [6.369, 3.715, 6.167]], "Sr": [[8.686, 3.817, 8.599], [7.471, 2.411, 2.878], [0.823, 3.506, 1.088], [1.297, 1.566, 5.893], [9.673, 5.174, 4.544], [2.231, 8.736, 3.86], [5.5, 5.837, 8.773], [1.487, 9.762, 10.284], [5.239, 0.199, 4.558], [8.893, 7.345, 0.014]]}}, "structure_relaxed_by_dft": {"cubic_cell_side_angstrom": 10.442, "positions_angstrom": {"La": [[8.793, 8.96, 3.865], [3.195, 4.51, 4.496], [5.337, 0.043, 0.303]], "Mg": [[0.383, 8.544, 7.473], [1.371, 6.111, 9.313], [4.443, 2.291, 8.272], [7.909, 1.653, 5.87], [5.653, 6.874, 5.349], [4.105, 7.185, 0.962], [5.296, 8.922, 8.221]], "N": [[4.079, 0.238, 8.49], [1.92, 0.933, 1.954], [2.736, 5.784, 7.604]], "O": [[0.408, 10.392, 4.079], [6.014, 2.286, 5.489], [1.195, 4.2, 5.884], [8.06, 3.689, 6.002], [4.686, 1.183, 2.422], [9.219, 10.155, 9.698], [0.581, 7.841, 9.226], [0.785, 4.289, 8.621], [5.605, 4.934, 5.452], [3.244, 3.347, 1.93], [7.439, 8.511, 1.86], [7.968, 4.905, 2.774], [2.876, 3.012, 7.36], [6.059, 3.616, 7.773], [6.351, 7.647, 7.05], [4.606, 2.648, 10.199], [3.653, 6.922, 5.194], [9.821, 0.158, 1.675], [6.829, 10.095, 8.659], [7.416, 0.986, 0.887], [3.967, 5.258, 0.286], [0.456, 5.812, 0.662], [6.29, 8.286, 4.19], [2.976, 2.218, 4.185], [7.794, 0.483, 4.374], [5.758, 3.956, 1.791], [1.526, 5.429, 3.063], [4.703, 8.82, 2.19], [8.302, 6.326, 8.194], [5.023, 8.094, 9.952], [8.807, 1.107, 7.453], [10.227, 2.396, 3.099], [1.304, 7.661, 6.012], [5.755, 6.474, 2.271], [10.353, 7.477, 2.722], [2.26, 7.574, 1.537], [7.242, 5.506, 0.222], [1.442, 10.186, 7.71], [8.517, 7.106, 5.561], [3.451, 8.344, 7.429], [8.807, 8.867, 7.423], [9.528, 2.272, 10.424], [3.174, 10.3, 5.756]], "Si": [[8.947, 0.857, 0.442], [2.735, 7.109, 6.568], [7.985, 7.396, 7.051], [3.043, 10.004, 7.358], [1.046, 6.57, 1.982], [3.206, 1.798, 2.627], [1.893, 4.305, 7.402], [8.357, 10.247, 8.275], [6.8, 5.254, 1.742], [4.409, 3.805, 0.837], [0.413, 0.933, 2.769], [6.077, 8.078, 2.599], [6.397, 3.714, 6.173]], "Sr": [[8.693, 3.823, 8.592], [7.51, 2.425, 2.859], [0.865, 3.48, 1.023], [1.29, 1.559, 5.886], [9.709, 5.19, 4.539], [2.276, 8.746, 3.854], [5.479, 5.832, 8.815], [1.527, 9.743, 10.25], [5.262, 0.219, 4.584], [8.896, 7.378, 0.05]]}}, "run_times": ["a learned potential's quench at 7 K/ps in LAMMPS, 4 melts to a run, 4 runs (399 to 402 atoms): 2,130 to 3,711 s each on 4 vCPUs (AMD EPYC).", "a learned potential's quench of 6 small cells in LAMMPS (79 atoms): 221 s on 4 vCPUs (AMD EPYC).", "r²SCAN relaxation, 6 runs (76 to 80 atoms): 43 to 130 s each on 16 vCPUs (Intel Xeon).", "r²SCAN single point, 6 runs (76 to 80 atoms): 6 to 19 s each on 16 vCPUs (AMD EPYC, Intel Xeon).", "HSE06 single point, 6 runs (76 to 80 atoms): 26 to 40 s each on 16 vCPUs (Intel Xeon)."]}